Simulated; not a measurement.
{"formula": "Ba9SrTi10O30", "space_group": "P4", "property": "relaxed structure and ground state", "method": {"name": "B3LYP", "program": "dft", "in_general": "The crystal is relaxed with density functional theory in a plane-wave PAW code, using B3LYP, a hybrid functional that was fitted to molecules, with a fifth of exact exchange, with spin. DFT starts from a learned potential's guess (PET-MAD or PET-OMat) where that lies near the starting structure, and from the starting structure too where the guess goes far. A few collinear magnetic orders are tried wherever a moment survives, and the relaxation keeps the starting symmetry unless such an order lowers it. All this is at 0 K, for perfectly ordered crystals, without zero-point energy, spin–orbit coupling, a Hubbard U or long-range dispersion forces. Here r²SCAN relaxes each crystal first and searches its magnetic orders. B3LYP then relaxes it again on a coarser k-mesh, and its energy is corrected to the usual mesh by the change that r²SCAN shows between the two. In HSE06, where we tested it, that leaves an error of about 2 meV per atom in an insulator, and up to 20 in a metal. Where both functionals give a crystal no moments and a gap of over 0.15 eV, and r²SCAN shows that the coarser mesh displaces its structure, that is corrected in the same way.", "caveats": ["The real crystal has Ba and Sr at random. This is an ordered model of it, in a supercell of ten formula units."]}, "structure": {"cell": {"a": 8.837, "c": 8.655}, "sites": [["Ba", "1a", 0, 0, 0], ["Ba", "4d", 0.1999, 0.4009, -0.0027], ["Ba", "4d", 0.1993, 0.4003, 0.4996], ["Sr", "1a", 0, 0, 0.4779], ["Ti", "1b", 0.5, 0.5, 0.2429], ["Ti", "1b", 0.5, 0.5, 0.7387], ["Ti", "4d", 0.1003, 0.7003, 0.2434], ["Ti", "4d", 0.0987, 0.7035, 0.7386], ["O", "1b", 0.5, 0.5, 0.037], ["O", "1b", 0.5, 0.5, 0.5335], ["O", "2c", 0, 0.5, 0.2731], ["O", "2c", 0, 0.5, 0.7648], ["O", "4d", 0.0987, 0.1977, 0.2735], ["O", "4d", 0.0995, 0.2001, 0.7727], ["O", "4d", 0.0999, 0.6998, 0.0379], ["O", "4d", 0.0978, 0.7091, 0.5335], ["O", "4d", 0.3003, 0.601, 0.272], ["O", "4d", 0.3, 0.6013, 0.7675]], "relaxed_in": "B3LYP", "starting_structure": "a guess, made by putting Sr on some of the Ba sites of a supercell of BaTiO3", "before_relaxation": {"space_group": "P4", "cell": {"a": 8.901, "c": 8.027}, "sites": [["Ba", "1a", 0, 0, 0], ["Ba", "4d", 0.2, 0.4, 0], ["Ba", "4d", 0.2, 0.4, 0.5], ["Sr", "1a", 0, 0, 0.5], ["Ti", "1b", 0.5, 0.5, 0.239], ["Ti", "1b", 0.5, 0.5, 0.739], ["Ti", "4d", 0.1, 0.7, 0.239], ["Ti", "4d", 0.1, 0.7, 0.739], ["O", "1b", 0.5, 0.5, 0.0105], ["O", "1b", 0.5, 0.5, 0.5105], ["O", "2c", 0, 0.5, 0.256], ["O", "2c", 0, 0.5, 0.756], ["O", "4d", 0.1, 0.2, 0.256], ["O", "4d", 0.1, 0.2, 0.756], ["O", "4d", 0.1, 0.7, 0.0105], ["O", "4d", 0.1, 0.7, 0.5105], ["O", "4d", 0.3, 0.6, 0.256], ["O", "4d", 0.3, 0.6, 0.756]]}}, "values": {"volume_Å3_per_atom": 13.52, "density_g_per_cm3": 5.61, "band_gap_eV": 3.66, "magnetic_order": "none"}, "notes_on_the_results": {"notes": ["Relaxed Ba₉SrTi₁₀O₃₀: space group P4, 50 atoms in the primitive cell, 13.52 Å³ per atom, 5.61 g/cm³", "Neighbours: Ba1, Ba2 and Ba3 have 12 O at 2.78 to 3.12 Å [BaO₁₂ cuboctahedron]. Sr has 12 O (4 at 2.63, 4 at 2.75 and 4 at 3.23 Å) [SrO₁₂ cuboctahedron]. Ti1 and Ti3 have 6 O (5 at 1.78 to 2.00 and 1 at 2.51 to 2.52 Å) [TiO₆ octahedron, uneven bonds, angles 81 to 98°]. Ti2 has 6 O (1 at 1.78, 4 at 2.00 and 1 at 2.58 Å). Ti4 has 5 O at 1.78 to 2.01 Å [TiO₅ square pyramid; 1 more O at 2.59 Å]. O1 and O2 have 2 Ti (1 at 1.78 and 1 at 2.52 to 2.58 Å) and 4 Ba at 2.81 to 2.82 Å. O3, O4, O9 and O10 have 2 Ti at 1.99 to 2.01 Å (165 to 167° apart) and 4 Ba at 2.78 to 3.10 Å. O5 has 2 Ti at 1.99 Å (165° apart), 1 Sr at 2.63 Å and 3 Ba (1 at 2.80, 1 at 3.07 and 1 at 3.12 Å). O6 has 2 Ti at 1.97 and 1.98 Å (163° apart), 3 Ba (1 at 2.78, 1 at 2.79 and 1 at 3.08 Å) and 1 Sr at 3.23 Å. O7 has 1 Ti at 1.78 Å and 4 Ba (1 at 2.81, 2 at 2.82 and 1 at 2.83 Å). O8 has 2 Ti at 1.78 and 2.51 Å, 1 Sr at 2.75 Å and 3 Ba (2 at 2.81 and 1 at 2.89 Å). The shortest Sr–Ti distance is 3.45 Å, Ba–Ti 3.47 Å, Ti–Ti 3.91 Å, Ba–Ba 3.94 Å and Ba–Sr 3.96 Å.", "Formation energy: −3.377 eV per atom, from bcc Ba (space group Im-3m), fcc Sr (space group Fm-3m), hcp Ti (space group P6_3/mmc) and O₂ molecules.", "Magnetism: no moments.", "r²SCAN had relaxed the crystal to 12.87 Å³ per atom.", "Band gap (B3LYP): 3.66 eV. Whether it is direct is left open, since the calculated cell is nearly 10 copies of a smaller one, whose bands it folds together. On this structure r²SCAN's gap is 2.25 eV."]}, "run_times": {"this_calculation": ["The learned potential PET-MAD, first guess at the structure, which DFT may not use (50 atoms): 13 s on 4 vCPUs (AMD EPYC).", "r²SCAN single point, 4 runs (50 atoms): from 22 s (54 k-points) to 43 s (3×3×3 k-mesh, spin-polarised) on 16 vCPUs (AMD EPYC), summing to 2.0 min.", "r²SCAN relaxation (50 atoms, 3×3×3 k-mesh, 7 steps): 86 s on 16 vCPUs (AMD EPYC).", "B3LYP relaxation (50 atoms, 3×3×3 k-mesh, 11 steps): 46 min on 32 vCPUs (Intel Xeon).", "r²SCAN single point with band energies, 3 runs (50 atoms, 3×3×3 k-mesh): from 28 s (bands at 15 k-points) to 60 s (bands at 33 k-points) on 16 vCPUs (AMD EPYC), summing to 2.1 min.", "B3LYP single point with band energies (50 atoms, 3×3×3 k-mesh, bands at 2 k-points): 3.7 min on 32 vCPUs (AMD EPYC).", "Together these used 28 vCPU-hours."]}}